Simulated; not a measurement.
{"formula": "Ba5As9", "space_group": "Fdd2", "property": "orbital make-up of the electronic states", "method": {"name": "r²SCAN+rVV10, with Löwdin's projections of the states", "program": "our DFT code", "known_error": "In our tests on 61 crystals, our DFT code and VASP agreed within 0.05 eV on a centre and 1 point on a share nine times in ten, but another choice of orbitals often changes a share by 10 to 60% of itself, and typically moves a centre by 0.1 eV, or by 0.3 for an early metal's d and 0.7 for a metal's p."}, "notes": ["Our DFT code projects the states on free atoms' orbitals, made orthogonal by Löwdin's method, and our own script averages over energy, so counts and shares are approximate.", "A shell's centre is the mean energy of the middle 80% of its filled states, over all its element's atoms, and its marks are the means around their 10% and 90% points. Its count includes its share of the bonds, so a formally empty shell has one too.", "Energies are from the Fermi level, and states are counted down to −17 eV. A shell may have gaps between its marks, so its centre is a mean and needn't be a level. Weight in a distant band can pull a mark far out, and the centre too.", "Densities of states are of both spins, and are converged to about 5%, except beside narrow peaks and in dips. Those at the Fermi level are averaged over about 0.1 eV, so beside a steep edge they take in its tail.", "The rest of the states lies in shells that aren't named, such as most elements' outer s, or in no orbital, as between the atoms. Most metals' empty p shells aren't projected on, so their neighbours' counts and shares take in part of that weight.", "The empty d shell of Ba is projected on for the shares, and not for the counts.", "The d shell of Ba is wide enough to take in part of the neighbours' states, so its weight at the Fermi level can be too high.", "These states are calculated without spin–orbit coupling, which would split Ba 5p."], "structure": {"cell": {"a": 16.447, "b": 19.548, "c": 10.535}, "sites": [["Ba", "8a", 0, 0, 0], ["Ba", "16b", 0.0152, 0.1078, 0.3683], ["Ba", "16b", 0.0152, 0.1874, 0.775], ["As", "8a", 0, 0, 0.6101], ["As", "16b", 0.043, 0.3301, 0.5999], ["As", "16b", 0.1025, 0.1721, 0.0658], ["As", "16b", 0.1092, 0.237, 0.4913], ["As", "16b", 0.117, 0.0353, 0.7356]], "relaxed_in": "r²SCAN+rVV10", "starting_structure": "a guess, made by putting other elements into another crystal's structure, and relaxing or resizing it with learned potentials"}, "values": {"filled_shells": {"Ba 5p": {"electrons_per_atom": 6.0, "centre_eV": -13.79, "lower_mark_eV": -14.2, "upper_mark_eV": -12.9}, "As 4s": {"electrons_per_atom": 1.7, "centre_eV": -10.75, "lower_mark_eV": -13.9, "upper_mark_eV": -6.6}, "As 4p": {"electrons_per_atom": 4.0, "centre_eV": -2.83, "lower_mark_eV": -7.4, "upper_mark_eV": -0.9}}, "states_at_the_fermi_level_per_eV_per_atom": 0.22, "mean_states_per_eV_per_atom_in_ranges_from_the_fermi_level": {"−1.5 to 0 eV": 0.49, "−0.3 to 0 eV": 0.26, "0 to 0.3 eV": 0.18, "0 to 1.5 eV": 0.33}, "shares_at_the_fermi_level_percent": {"As 4p": 72, "Ba 5d": 22, "As 4s": 1, "the rest": 4}, "states_at_the_fermi_level_per_eV_per_atom_of_its_element": {"Ba 5d": 0.14, "As 4s": 0.005, "As 4p": 0.25}}, "ground_state": {"method": "r²SCAN+rVV10", "program": "our DFT code", "energy_above_hull_meV_per_atom": 15, "magnetic_order": "none"}, "notes_on_the_results": {"notes": ["Within 1.5 eV of the Fermi level the density of states, per eV and atom and averaged over about 0.1 eV, is highest (0.94) at −1.45 eV. It stays above half of that from −1.63 to −0.98 eV, which reaches beyond those 1.5 eV. Within 1.5 eV of the Fermi level it is lowest (0.027) at +0.55 eV."]}, "run_times": {"this_property": ["Our DFT code, r²SCAN+rVV10 single point with density of states, 2 runs (28 atoms, 5×5×5 k-mesh, 8×8×8 k-mesh for the density of states): 7.0 to 7.2 min each on 16 vCPUs (AMD EPYC).", "Of these, the runs added for the analysis of the shells (methods run: r²SCAN+rVV10) used 1.9 vCPU-hours.", "Of these, the runs added for the analysis of the Fermi level (methods run: r²SCAN+rVV10) used 1.9 vCPU-hours.", "A calculation may also rest on runs that weren't added for it."]}}